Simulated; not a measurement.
{"formula": "TcTeS", "space_group": "F-43m", "property": "band gap", "method": {"name": "HSE06, without phonons or spin–orbit coupling, but for the values that name the coupling", "program": "dft", "known_error": "In our tests on 27 semiconductors to which it gave under 1 eV, HSE06 missed the measured gap by 0.2 eV on average."}, "notes": ["The change that spin–orbit coupling makes to the gap is from HSE06 made self-consistent with it.", "In our tests on 16 gaps under 4 eV, HSE06 with the coupling was 0.2 eV narrower than measured on average, and it can be 1 eV narrower in an ionic crystal."], "caution": "The crystal's structure or ground state is in some doubt; see the notes after the results.", "values": {"band_gap_eV": 0.25, "gap_type": "indirect", "valence_top_at": "Γ", "conduction_bottom_at": "X", "least_direct_gap_eV": 0.63, "least_direct_gap_at": "Γ", "band_gap_with_spin_orbit_eV": 0.16, "least_direct_gap_with_spin_orbit_eV": 0.5}, "structure": {"cell": {"a": 10.134}, "sites": [["Tc", "16e", 0.097, 0.097, 0.097], ["Te", "16e", 0.3711, 0.3711, 0.3711], ["S", "16e", 0.8726, 0.8726, 0.8726]], "relaxed_in": "r²SCAN", "starting_structure": "a guess, made by putting other elements into another crystal's structure, and relaxing or resizing it with learned potentials"}, "ground_state": {"method": "r²SCAN", "program": "dft", "energy_above_hull_meV_per_atom": 0, "band_gap_eV": 0.0, "band_gap_with_spin_orbit_eV": 0.0, "magnetic_order": "none"}, "notes_on_the_results": {"notes": ["The remaining notes are on the crystal's structure and ground state.", "The ground state's bands, in r²SCAN, touch or overlap only slightly, and that functional can close a real gap."]}, "run_times": {"this_property": ["HSE06 single point, 2 runs (12 atoms, 4×4×4 k-mesh): 21 to 23 s each on 16 vCPUs (AMD EPYC).", "HSE06 single point with band energies (12 atoms, 4×4×4 k-mesh, bands at 2 k-points): 53 s on 16 vCPUs (AMD EPYC).", "HSE06+SOC single point (12 atoms, 4×4×4 k-mesh): 4.0 min on 16 vCPUs (AMD EPYC).", "HSE06+SOC single point with band energies (12 atoms, 4×4×4 k-mesh, bands at 2 k-points): 3.8 min on 32 vCPUs (AMD EPYC).", "Together these used 3.5 vCPU-hours."]}}